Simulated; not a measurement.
{"reaction": "Pt(CH3)2(CO)2 + SiCl2 → Pt(SiCl2CH3)(CH3)(CO)2", "what": "Insertion in the gas: SiCl2 inserts into the Pt–CH3 bond.", "about": "One reaction of two uncharged molecules in the gas. The first is a precursor for atomic layer or chemical vapour deposition, a fragment of one or the product of its earlier exchanges, and the other a co-reactant, etchant, by-product or radical that it may meet. Such reactions run where doses overlap, and are only analogues of those on a surface. The reaction was listed by rule, so the same pair may react faster in another way, and its molecules may never have been made. Each is taken as a monomer, though some, such as BH3 and many of Al's, dimerise. Formulas show which atoms are joined, and no multiple bonds.", "method": {"program": "PySCF 2.15.1, in Gaussian basis sets with density fitting. Elements beyond Kr have scalar-relativistic core potentials, and lighter ones no relativity.", "search": "The learned potential OrbMol-v2 searched each molecule's shapes, conformers and spins. It sought the path from random guesses with the bonds half made, and by drawing the free molecules together, and followed each saddle down on both sides. Isomers of one complex are taken to interconvert freely.", "structures": "The lowest few forms of each molecule and the lowest path's saddles were relaxed in ωB97X-D3(BJ), in def2-TZVP with def2-SVP on C and H. So were that path's intermediates, and the reactants' complex and the deepest one where the potential binds them by over 34 kJ/mol, in one whole spin. That functional also gave the harmonic vibrations (by finite differences), the dipoles, the Mayer bond orders and the Hirshfeld charges, whose free atoms are spherical, spin-restricted Hartree–Fock ones.", "energies": "Single points on those structures in def2-TZVPD, with no counterpoise correction. ωB97M-V is the main method, and each molecule has the spin that is lowest in it. Open shells are unrestricted, and so is a singlet saddle, pair's complex or molecule with a partly filled d shell, where ωB97X-D3(BJ) finds that lower. Those states were tested for stability only in that functional, from which the others start. The d⁰ molecules of Cr, Ru and Os were tested too, unless a doubt says otherwise, but are taken as open shells only where all four functionals prefer that by 8 kJ/mol or more, since exact exchange favours it. Other singlet molecules are restricted and untested. r²SCAN has no exact exchange, and usually puts barriers too low. Spin–orbit coupling is left out, but for the levels of free O, OH and halogen atoms, which are from separate first-order PBE0 runs in our DFT code.", "CCSD(T)": "On restricted Hartree–Fock orbitals with a frozen core, in def2-TZVPP, plus MP2's change on going to def2-QZVPP. It isn't extrapolated to a complete basis. Transition metals' outer s and p shells, and the d shells of Ga to Br and In to I, are correlated in these valence bases with no counterpoise correction, which overbinds their saddles and complexes (by up to 26 kJ/mol, or 39%, in a few tests in MP2).", "thermal_terms": "Ideal gases at 1 bar, of rigid rotors with unscaled harmonic vibrations, each in one conformer. The entropy of modes under about 100 cm⁻¹ is damped by Grimme's formula. All the methods share these terms.", "rates": "Transition-state theory from the free reactants over each saddle, with Eckart's tunnelling. That is in series with their meeting, as hard spheres 5 Å across, and with the products' parting, by detailed balance with such a meeting (or for a single product, with its falling apart at kT/h). They're forward rates, in the limit of high pressure, with any complex in a steady state. An error of 10 kJ/mol changes one eightfold at 300 °C. The shared entropies' error can be tenfold too, and isn't in the spread."}, "known_errors": ["Against measurements on small molecules, ωB97M-V missed three of our five marks. Its reaction enthalpies are off by 7 kJ/mol on average (8%) in 27 cases with no transition metal, which passed, and by 20 (24%) in 14 with one, which missed. Its 16 rates of abstraction are off threefold on average, which passed. Its 12 other rates are off twentyfold, and their changes between like cases by 106%, which missed. The worst are its only two of transition metals: Ti(NMe2)4 with NH3 is ten million times too slow, for no known reason, and Fe(CO)4 with H2, which changes spin, 20,000 times too fast. Its 20 activation energies are off by 7 kJ/mol (42%), which missed. In that order CCSD(T), which lacks that Ti case, is off by 6%, 16%, elevenfold, eightfold and 21%. Four more cases have no calculated rate. Nearly all the rates are of silanes and germanes, and none is of Mo, W, Ru, Rh or Ir, nor of an exchange between centres, a silylation, an addition to an oxo or a transfer of O.", "In 47 random cases with a rate, most of them small, a separate search from other random starts gave one over ten times higher in 1 (2%), by 300,000 times, and over ten times lower in 2.", "DFT refines only the potential's lowest saddle for a stage, unless that fails. "], "molecules": {"Pt(CH3)2(CO)2": {"spin": "singlet", "reacting_bonds": ["Pt–C 2.09 Å, order 0.88"], "charges_e": ["Pt +0.27"], "dipole_D": 1.46, "symmetry_number": 2}, "SiCl2": {"spin": "singlet", "dipole_D": 0.89, "symmetry_number": 2}, "Pt(SiCl2CH3)(CH3)(CO)2": {"spin": "singlet", "reacting_bonds": ["Pt–Si 2.35 Å, order 0.83", "Si–C 1.86 Å, order 1.17"], "charges_e": ["Pt +0.18", "Si +0.21"], "dipole_D": 4.1, "symmetry_number": 1}}, "the_parted_bond_in_the_product": "Pt–C 3.61 Å, order 0.00", "reaction_enthalpy_at_298_K_kJ_mol": {"ωB97M-V": -246.5, "PW6B95-D3(BJ)": -245.7, "PBE0-D3(BJ)": -257.6, "r²SCAN-D4": -253.0, "CCSD(T)": -247.1, "range": "11.9 kJ/mol, 5% of their mean size", "signs": "agree"}, "of_which_zero_point_kJ_mol": 6.4, "reaction_entropy_at_298_K_J_mol_K": -176.8, "ωB97M-V_reaction_free_energy_at_1_bar_kJ_mol": {"100 °C": -180.0, "200 °C": -161.9, "300 °C": -144.0, "400 °C": -126.2}, "paths": [{"whole_spin": "singlet", "tries": 128, "path": "The lowest found. A lower one may exist.", "stages": [{"saddle_between": "the reactants' complex and the product, by descents on the potential, whose saddle is like this one", "imaginary_mode_cm-1": "301i", "enthalpy_over_the_free_reactants_at_298_K_kJ_mol": {"ωB97M-V": -6.3, "PW6B95-D3(BJ)": -17.6, "PBE0-D3(BJ)": -31.3, "r²SCAN-D4": -36.2, "CCSD(T)": -17.1, "range": "29.9 kJ/mol, 138% of their mean size", "signs": "agree"}, "of_which_zero_point_kJ_mol": 4.2, "entropy_at_298_K_J_mol_K": -188.0, "parting": ["Pt–C 2.34 Å, order 0.50"], "forming": ["Pt–Si 2.30 Å, order 0.71", "Si–C 2.40 Å, order 0.49"], "charge_on_the_first_reactants_atoms_e": 0.09, "structure_Å": "Pt 0.00 0.00 0.00; C -0.25 -1.56 1.40; H 0.71 -2.07 1.55; H -0.61 -1.17 2.36; H -0.97 -2.29 1.03; C -0.23 -1.64 -1.65; H 0.57 -2.26 -1.24; H 0.06 -1.21 -2.62; H -1.08 -2.31 -1.82; C 1.30 0.62 1.24; O 2.02 1.00 2.04; C 0.25 1.41 -1.35; O 0.40 2.20 -2.15; Cl -2.76 0.14 -2.66; Si -2.12 -0.44 -0.78; Cl -3.36 -2.00 -0.30"}], "lowest_complexes_found": [{"what": "the reactants' complex", "enthalpy_over_the_free_reactants_at_298_K_kJ_mol": {"ωB97M-V": -43.0, "PW6B95-D3(BJ)": -51.7, "PBE0-D3(BJ)": -57.0, "r²SCAN-D4": -60.3, "range": "17.3 kJ/mol, 33% of their mean size", "signs": "agree"}, "entropy_at_298_K_J_mol_K": -169.6, "parting": ["Pt–C 2.08 Å, order 0.90"], "forming": ["Pt–Si 2.56 Å, order 0.54", "Si–C 3.37 Å, order 0.03"], "charge_on_the_first_reactants_atoms_e": 0.25}]}], "rates": {"°C": [100, 200, 300, 400], "log10_rate_constant_cm3_per_molecule_and_s": {"ωB97M-V": [-15.4, -15.4, -15.4, -15.4], "PW6B95-D3(BJ)": [-13.8, -14.2, -14.4, -14.5], "PBE0-D3(BJ)": [-11.9, -12.7, -13.1, -13.4], "r²SCAN-D4": [-11.2, -12.1, -12.7, -13.1], "CCSD(T)": [-13.9, -14.2, -14.4, -14.5], "range": [4.2, 3.3, 2.7, 2.3]}, "ωB97M-V_log10_chance_per_collision": [-5.8, -5.9, -5.9, -5.9], "ωB97M-V_limited_at_300_°C_by": "a saddle", "ωB97M-V_tunnelling_factor_at_the_highest_saddle": [1.0, 1.0, 1.0, 1.0]}, "doubts": ["A single product has to lose its energy in collisions, so at a reactor's low pressure the rate can be far lower, or the product may fall apart in another way.", "Some of these results are doubtful; see the notes after them."], "notes_on_the_results": {"doubts": ["Its highest saddle lies below the free reactants in electronic energy, where transition-state theory overstates the rate. No barrier was sought on the way into the complex before it."]}, "run_times": ["search over shapes, conformers and spins, with the learned potential OrbMol-v2, 3 runs (3 to 16 atoms): 10 to 87 s each on 4 vCPUs (AMD EPYC).", "ωB97X-D3(BJ) relaxations and vibrations, and single points in four functionals, in PySCF (13 atoms): 477 s on 8 vCPUs (AMD EPYC).", "ωB97X-D3(BJ) relaxations and vibrations, and single points in four functionals, in PySCF (3 atoms): 74 s on 4 vCPUs (AMD EPYC).", "ωB97X-D3(BJ) relaxations and vibrations, and single points in four functionals, in PySCF (16 atoms): 1,500 s on 16 vCPUs (AMD EPYC).", "search for a reaction's path, with the learned potential OrbMol-v2, 2 runs (16 atoms): 451 to 565 s each on 16 vCPUs (AMD EPYC).", "ωB97X-D3(BJ) saddle search and vibrations, and single points in four functionals, in PySCF (16 atoms): 962 s on 16 vCPUs (AMD EPYC).", "ωB97X-D3(BJ) relaxation of a complex, its vibrations, and single points in four functionals, in PySCF (16 atoms): 1,576 s on 16 vCPUs (AMD EPYC).", "CCSD(T) in a triple-zeta basis, and MP2 in that and a quadruple-zeta one, in PySCF, 2 runs (16 atoms): 6,596 to 7,248 s each on 32 vCPUs (AMD EPYC).", "CCSD(T) in a triple-zeta basis, and MP2 in that and a quadruple-zeta one, in PySCF (13 atoms): 2,012 s on 16 vCPUs (Intel Xeon).", "CCSD(T) in a triple-zeta basis, and MP2 in that and a quadruple-zeta one, in PySCF (3 atoms): 32 s on 4 vCPUs (AMD EPYC)."]}